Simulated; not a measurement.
{"reaction": "Ru(C6H6)(chd) + NH2 → Ru(cyclo[CH2CHCHCHCHCH])(C6H6) + NH3", "what": "Abstraction in the gas: NH2 takes H from C.", "abbreviations": {"chd": "1,3-cyclohexadiene, C6H8", "C6H6": "benzene, C6H6"}, "about": "One reaction of two uncharged molecules in the gas. The first is a precursor for atomic layer or chemical vapour deposition, a fragment of one or the product of its earlier exchanges, and the other a co-reactant, etchant, by-product or radical that it may meet. Such reactions run where doses overlap, and are only analogues of those on a surface. The reaction was listed by rule, so the same pair may react faster in another way, and its molecules may never have been made. Each is taken as a monomer, though some, such as BH3 and many of Al's, dimerise. Formulas show which atoms are joined, and no multiple bonds.", "method": {"program": "PySCF 2.15.1, in Gaussian basis sets with density fitting. Elements beyond Kr have scalar-relativistic core potentials, and lighter ones no relativity.", "search": "The learned potential OrbMol-v2 searched each molecule's shapes, conformers and spins. It sought the path from random guesses with the bonds half made, and by drawing the free molecules together, and followed each saddle down on both sides. Isomers of one complex are taken to interconvert freely.", "structures": "The lowest few forms of each molecule and the lowest path's saddles were relaxed in ωB97X-D3(BJ), in def2-TZVP with def2-SVP on C and H. So were that path's intermediates, and the reactants' complex and the deepest one where the potential binds them by over 34 kJ/mol, in one whole spin. That functional also gave the harmonic vibrations (by finite differences), the dipoles, the Mayer bond orders and the Hirshfeld charges, whose free atoms are spherical, spin-restricted Hartree–Fock ones.", "energies": "Single points on those structures in def2-TZVPD, with no counterpoise correction. ωB97M-V is the main method, and each molecule has the spin that is lowest in it. Open shells are unrestricted, and so is a singlet saddle, pair's complex or molecule with a partly filled d shell, where ωB97X-D3(BJ) finds that lower. Those states were tested for stability only in that functional, from which the others start. The d⁰ molecules of Cr, Ru and Os were tested too, unless a doubt says otherwise, but are taken as open shells only where all four functionals prefer that by 8 kJ/mol or more, since exact exchange favours it. Other singlet molecules are restricted and untested. r²SCAN has no exact exchange, and usually puts barriers too low. Spin–orbit coupling is left out, but for the levels of free O, OH and halogen atoms, which are from separate first-order PBE0 runs in our DFT code.", "thermal_terms": "Ideal gases at 1 bar, of rigid rotors with unscaled harmonic vibrations, each in one conformer. The entropy of modes under about 100 cm⁻¹ is damped by Grimme's formula. All the methods share these terms.", "rates": "Transition-state theory from the free reactants over each saddle, with Eckart's tunnelling. That is in series with their meeting, as hard spheres 5 Å across, and with the products' parting, by detailed balance with such a meeting (or for a single product, with its falling apart at kT/h). They're forward rates, in the limit of high pressure, with any complex in a steady state. An error of 10 kJ/mol changes one eightfold at 300 °C. The shared entropies' error can be tenfold too, and isn't in the spread."}, "known_errors": ["Against measurements on small molecules, ωB97M-V missed three of our five marks. Its reaction enthalpies are off by 7 kJ/mol on average (8%) in 27 cases with no transition metal, which passed, and by 20 (24%) in 14 with one, which missed. Its 16 rates of abstraction are off threefold on average, which passed. Its 12 other rates are off twentyfold, and their changes between like cases by 106%, which missed. The worst are its only two of transition metals: Ti(NMe2)4 with NH3 is ten million times too slow, for no known reason, and Fe(CO)4 with H2, which changes spin, 20,000 times too fast. Its 20 activation energies are off by 7 kJ/mol (42%), which missed. In that order CCSD(T), which lacks that Ti case, is off by 6%, 16%, elevenfold, eightfold and 21%. Four more cases have no calculated rate. Nearly all the rates are of silanes and germanes, and none is of Mo, W, Ru, Rh or Ir, nor of an exchange between centres, a silylation, an addition to an oxo or a transfer of O.", "DFT refines only the potential's lowest saddle for a stage, unless that fails. "], "molecules": {"Ru(C6H6)(chd)": {"spin": "singlet", "reacting_bonds": ["C–H 1.10 Å, order 0.94"], "charges_e": ["Ru +0.32", "C -0.08"], "dipole_D": 2.07, "symmetry_number": 1}, "NH2": {"spin": "doublet", "dipole_D": 1.95, "symmetry_number": 2}, "Ru(cyclo[CH2CHCHCHCHCH])(C6H6)": {"spin": "doublet", "charges_e": ["Ru +0.29"], "dipole_D": 1.59, "symmetry_number": 1}, "NH3": {"spin": "singlet", "reacting_bonds": ["N–H 1.01 Å, order 1.00"], "charges_e": ["N -0.33"], "dipole_D": 1.7, "symmetry_number": 3}}, "reaction_enthalpy_at_298_K_kJ_mol": {"ωB97M-V": -94.2, "PW6B95-D3(BJ)": -97.6, "PBE0-D3(BJ)": -87.3, "r²SCAN-D4": -86.1, "range": "11.5 kJ/mol, 13% of their mean size", "signs": "agree"}, "of_which_zero_point_kJ_mol": 3.6, "reaction_entropy_at_298_K_J_mol_K": 4.3, "ωB97M-V_reaction_free_energy_at_1_bar_kJ_mol": {"100 °C": -95.7, "200 °C": -96.1, "300 °C": -96.6, "400 °C": -97.1}, "run_times": ["search over shapes, conformers and spins, with the learned potential OrbMol-v2, 2 runs (26 to 27 atoms): 127 to 185 s each on 16 vCPUs (AMD EPYC, Intel Xeon).", "ωB97X-D3(BJ) relaxations and vibrations, and single points in four functionals, in PySCF, 2 runs (26 to 27 atoms): 5,092 to 7,426 s each on 8 vCPUs (AMD EPYC).", "search over shapes, conformers and spins, with the learned potential OrbMol-v2, 2 runs (3 to 4 atoms): 9 to 12 s each on 4 vCPUs (AMD EPYC).", "ωB97X-D3(BJ) relaxations and vibrations, and single points in four functionals, in PySCF, 2 runs (3 to 4 atoms): 12 to 16 s each on 4 vCPUs (AMD EPYC).", "search for a reaction's path, with the learned potential OrbMol-v2, 2 runs (30 atoms): 1,230 to 1,510 s each on 16 vCPUs (AMD EPYC).", "ωB97X-D3(BJ) saddle search and vibrations, and single points in four functionals, in PySCF (30 atoms): 6,610 s on 16 vCPUs (AMD EPYC).", "ωB97X-D3(BJ) relaxation of a complex, its vibrations, and single points in four functionals, in PySCF (30 atoms): 8,003 s on 16 vCPUs (AMD EPYC)."]}